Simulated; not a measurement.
{"material": "P6/mmm TiB₂(10-11) on R-3m Bi₂Te₂S(0001)", "family": "metals on semiconductors and insulators", "design": {"substrate": "Bi2Te2S", "film": "TiB2", "fit": 1}, "method": "One abrupt interface between two stoichiometric slabs in vacuum, at 0 K, with the film strained to the substrate. Indices are on the axes of each space group's standard setting. Each crystal was relaxed beforehand in r²SCAN+rVV10 in VASP. The learned potential PET-MAD ranked its faces and endings, and with D3 chose the arrangement, and but for magnetic metals and some other magnets set the film's thinning and inner displacements and each slab's far face, which DFT holds as they are. r²SCAN+rVV10 in our DFT code (PAW, 480 eV, dipole correction) relaxed up to 6 Å on each side of the interface, and the same atoms of each slab alone, for up to three pairs of endings. The values are those of the pair with the highest work of separation less the cost of its two cuts, which is the potential's. Band edges are those of the unstrained bulk crystals in HSE06, plus any spin–orbit shift, lined up by the atoms' potentials in each slab's middle, and followed to the interface along any field there. The spin–orbit shifts of Bi₂Te₂S are HSE06's own, on that build. They're how far the whole zone's edges move, against the mean potential, when the coupling is turned on.", "check_against_measurements": {"summary": "The barriers were compared with published measurements on 249 pairs, whatever face was measured and with a pair's two barriers related by its measured gap, and were 0.45 eV off for electrons and 0.53 for holes (root mean square), with the largest misses on wide gaps. Their differences between two substrates under one metal beat predicting none, though for electrons only narrowly without the gaps of over 5 eV, but those between two metals on one substrate didn't: they were 0.44 eV off against 0.38, though 70% of those measured at 0.2 eV or more had the right sign. The works were compared with those of 62 pairs, mostly from liquid drops on ceramics or glass and then raised by 28% (the median by which the solid metals' calculated surface energies exceed their liquids' measured surface tensions), and were 0.76 J/m² too high on average, most of all on nitrides, SiC and diamond, and their differences were worse than predicting none (1.04 against 0.54 J/m²). The dipole is unchecked. Where two metals' barriers were calculated to differ by 0.65 eV or more, the measured difference was typically a third of that, so a ranking of metals is the calculation's, and may not hold in real contacts. The 25 electron barriers that were calculated at 0.6 eV or less, with 1.5 eV or more for holes, were 0.5 eV too low on average. About a fifth of the library was added after this comparison: most of its magnets, ordered alloys and semimetals, every crystal of over 24 atoms, and those with Pr, Nd or a noble gas. Eleven electron barriers with those metals, seven of them Cr's, were then 0.77 eV off, or 0.43 without Cr on BN, which was 2.2 eV too low. Three more were stopped unfinished.", "properties": {"electron barrier": {"bar": "missed, with an error in a change of substrate of 0.63 eV, against a bar of 0.40 and 1.31 for predicting no change", "least_change_taken_as_resolved": "0.65 eV"}, "hole barrier": {"bar": "missed, with an error in a change of substrate of 0.80 eV, against a bar of 0.40 and 1.71 for predicting no change", "least_change_taken_as_resolved": "0.8 eV"}}, "failed": {"a barrier's change between two metals on one substrate": "an error of 0.44 eV, against a bar of 0.40 and 0.38 for predicting no change", "work of separation": "an error in a change of 1.04 J/m², against a bar of 0.45 and 0.54 for predicting no change"}}, "known_limit": "Against measurements of liquid metals on crystals with a gap, this method's works of separation did worse than predicting no change. They are those of ideal, clean faces, and can be many times the measured ones, above all on diamond, SiC and nitrides. Our DFT code often warns that a k-mesh, which is shifted off Γ, lacks the crystal's symmetry. For 107 bulk crystals with that warning, the HSE06 gaps were within 0.1 eV of VASP's. Its effect on the slabs is untested.", "warnings": ["Nothing tests how far the two crystals would react in time, or whether this interface could be grown. Other faces, endings or oxygen contents can give very different values."], "caution": "Some of these results are doubtful; see the notes after them.", "substrate": {"formula": "Bi2Te2S", "space_group": "R-3m", "lattice_lengths_A": [4.259, 4.259, 30.581], "face": "(0001)", "cells_in_the_ending": 1, "outer_planes_before_relaxing": "Te, Bi at 1.8 Å", "on_the_relaxed_bare_face": "each element's outermost atom lies at a depth of 0.0 Å for Te, 1.8 Å for Bi and 3.5 Å for S", "hse06_gap_eV": 0.14, "r2scan_rvv10_gap_without_spin_orbit_coupling_eV": 0.61, "spin_orbit_coupling_included": true, "bare_ionisation_energy_eV": 5.33, "bare_electron_affinity_eV": 5.2}, "film": {"formula": "TiB2", "space_group": "P6/mmm", "lattice_lengths_A": [3.026, 3.026, 3.219], "face": "(10-11)", "cells_in_the_ending": 1, "outer_planes_before_relaxing": "B, Ti at 0.3 Å, B at 0.7 Å, B at 2.0 Å", "on_the_relaxed_bare_face": "each element's outermost atom lies at a depth of 0.0 Å for B and 0.3 Å for Ti", "note": "The lattice lengths are the unstrained crystal's, and the bare levels the strained film's.", "bare_work_function_eV": 4.61}, "fit": "5 cells of TiB₂(10-11) on 4 of Bi₂Te₂S(0001), with [4-51-3] along [1-210], in 62.8 Å² and 150 atoms; the film is strained by +2.6% and −2.5% in the plane and +0.2% along its normal", "values": {"electron_barrier_eV": null, "hole_barrier_eV": null, "work_of_separation_J_per_m2": 0.6, "shortest_distance_across_A": 2.38, "interface_dipole_eV": null}, "standard_errors": {"electron_barrier_eV": null, "hole_barrier_eV": null, "interface_dipole_eV": null}, "definitions": {"electron_barrier_eV": "The substrate's conduction edge less the Fermi level.", "hole_barrier_eV": "The Fermi level less the substrate's valence edge.", "work_of_separation_J_per_m2": "The energy to part the interface into two relaxed slabs, with the film still strained.", "shortest_distance_across_A": "The shortest distance between an atom of the substrate and one of the film.", "interface_dipole_eV": "How far joining raises the film's levels against the substrate's, from where a common vacuum level puts them.", "standard_errors": "Rough allowances for tied endings, a field in a slab, charge in r²SCAN's bands or a semimetal's gap on the k-mesh. They aren't statistical, and leave out the method's own error."}, "search": ["the learned potential PET-MAD, with D3's dispersion, relaxed 32 placings, and has a work of separation of 1.04 J/m² for this one", "Bi₂Te₂S ends, before relaxing and in one cell of its face, in Te, Bi at 1.8 Å", "TiB₂ ends, before relaxing and in one cell of its face, in B, Ti at 0.3 Å, B at 0.7 Å, B at 2.0 Å"], "other_endings": [], "bonding": "shortest distance across 2.38 Å (B–Te, the film's atom first); contacts within 1.17 times their covalent radii and 0.7 Å of both atoms' shortest: B–Te 1.6 per nm² at 2.38 Å, Ti–Te 8.0 per nm² at 2.92–3.08 Å", "structure": {"cell_A": [[8.518, 0.0, 0.0], [-4.259, 7.377, 0.0], [0.0, 0.0, 53.76]], "symbols": "Te Bi S Bi Te Te Bi S Bi Te Te Bi S Bi Te Te Bi S Bi Te Te Bi S Bi Te Te Bi S Bi Te Te Bi S Bi Te Te Bi S Bi Te Te Bi S Bi Te Te Bi S Bi Te Te Bi S Bi Te Te Bi S Bi Te B Ti B B Ti B B Ti B B Ti B B Ti B B Ti B B Ti B B Ti B B Ti B B Ti B B Ti B B Ti B B Ti B B Ti B B Ti B B Ti B B Ti B B Ti B B Ti B B Ti B B Ti B B Ti B B Ti B B Ti B B Ti B B Ti B B Ti B B Ti B B Ti B B Ti B", "substrate_atoms": 60, "positions_from_the_learned_potential_A": [[2.14, 3.69, 6.63], [2.13, 1.24, 8.4], [0.0, 2.46, 10.14], [2.13, 3.69, 11.87], [2.13, 1.23, 13.64], [-0.0, 2.46, 16.82], [0.0, 0.0, 18.6], [2.13, 1.23, 20.33], [-0.0, 2.46, 22.06], [0.0, 0.0, 23.84], [2.13, 1.23, 27.02], [0.0, 2.46, 28.79], [0.15, 0.09, 30.51], [2.06, 1.15, 32.18], [-0.05, 2.34, 33.97], [4.27, 0.0, 6.63], [0.01, 4.92, 8.4], [-2.12, 6.15, 10.14], [-0.0, 7.38, 11.87], [0.0, 4.92, 13.64], [-2.13, 6.15, 16.82], [-2.13, 3.69, 18.6], [-0.0, 4.92, 20.33], [-2.13, 6.15, 22.06], [-2.13, 3.69, 23.84], [-0.0, 4.92, 27.02], [-2.13, 6.15, 28.79], [6.31, 3.67, 30.71], [0.01, 4.96, 32.23], [-2.16, 6.24, 34.05], [-2.12, 3.69, 6.63], [6.39, 1.24, 8.4], [4.26, 2.46, 10.14], [6.39, 3.69, 11.87], [6.39, 1.23, 13.64], [4.26, 2.46, 16.82], [4.26, 0.0, 18.6], [6.39, 1.23, 20.33], [4.26, 2.46, 22.06], [4.26, 0.0, 23.84], [6.39, 1.23, 27.02], [4.26, 2.46, 28.79], [-0.04, 7.24, 30.49], [6.34, 1.22, 32.28], [4.38, 2.5, 34.11], [0.01, 0.0, 6.63], [4.26, 4.92, 8.4], [2.13, 6.15, 10.14], [4.26, 7.38, 11.87], [4.26, 4.92, 13.64], [2.13, 6.15, 16.82], [2.13, 3.69, 18.6], [4.26, 4.92, 20.33], [2.13, 6.15, 22.06], [2.13, 3.69, 23.84], [4.26, 4.92, 27.02], [2.13, 6.15, 28.79], [2.09, 3.77, 30.55], [4.26, 4.85, 32.26], [2.08, 6.04, 34.36], [-3.02, 5.99, 47.13], [0.81, 0.82, 46.83], [3.89, 6.15, 46.66], [3.33, 5.19, 45.2], [-2.99, 6.05, 44.83], [4.32, 3.96, 44.52], [0.36, 0.04, 43.15], [3.41, 5.33, 42.83], [-2.91, 6.19, 42.49], [5.05, 5.21, 41.13], [0.43, 0.17, 40.79], [3.48, 5.46, 40.46], [2.07, 0.06, 39.1], [5.12, 5.35, 38.8], [0.51, 0.3, 38.41], [4.23, 6.71, 36.98], [2.18, 0.21, 36.74], [5.16, 5.41, 36.49], [7.2, 0.08, 47.13], [6.77, 2.3, 46.83], [5.59, 0.25, 46.66], [0.78, 6.67, 45.2], [7.23, 0.15, 44.83], [1.77, 5.44, 44.52], [6.32, 1.52, 43.15], [0.85, 6.8, 42.83], [7.31, 0.29, 42.49], [2.49, 6.69, 41.13], [6.4, 1.64, 40.79], [0.93, 6.93, 40.46], [-0.48, 1.54, 39.09], [2.57, 6.82, 38.77], [6.47, 1.78, 38.41], [5.91, 0.83, 36.99], [-0.37, 1.73, 36.75], [2.67, 7.0, 36.43], [4.64, 1.56, 47.13], [4.22, 3.77, 46.83], [3.03, 1.73, 46.66], [2.48, 0.77, 45.2], [4.68, 1.62, 44.83], [-0.79, 6.91, 44.52], [3.77, 3.0, 43.15], [2.56, 0.9, 42.83], [4.76, 1.76, 42.49], [4.19, 0.78, 41.13], [3.84, 3.12, 40.8], [2.63, 1.03, 40.47], [5.48, 3.01, 39.09], [4.28, 0.92, 38.8], [3.91, 3.25, 38.43], [3.34, 2.26, 37.04], [5.56, 3.18, 36.73], [4.31, 0.99, 36.47], [-0.47, 4.51, 47.13], [-0.9, 6.72, 46.83], [-2.08, 4.68, 46.66], [5.89, 3.72, 45.2], [-0.43, 4.57, 44.83], [6.88, 2.49, 44.52], [-1.34, 5.95, 43.15], [5.97, 3.85, 42.83], [-0.35, 4.71, 42.49], [-0.92, 3.73, 41.13], [-1.27, 6.07, 40.8], [6.04, 3.98, 40.47], [0.37, 5.96, 39.09], [-0.84, 3.87, 38.81], [-1.2, 6.2, 38.43], [-1.76, 5.21, 37.04], [0.44, 6.11, 36.76], [-0.79, 3.96, 36.51], [2.09, 3.04, 47.13], [1.66, 5.25, 46.83], [0.48, 3.2, 46.66], [-0.07, 2.24, 45.2], [2.12, 3.1, 44.83], [0.92, 1.01, 44.52], [1.21, 4.47, 43.15], [0.0, 2.38, 42.83], [2.2, 3.24, 42.49], [1.64, 2.26, 41.13], [1.29, 4.6, 40.8], [0.07, 2.5, 40.47], [2.92, 4.49, 39.09], [1.72, 2.4, 38.81], [1.36, 4.73, 38.42], [0.8, 3.77, 37.0], [3.02, 4.62, 36.76], [1.77, 2.49, 36.51]], "relaxed_positions_A": [[2.14, 3.69, 6.63], [2.13, 1.24, 8.4], [0.0, 2.46, 10.14], [2.13, 3.69, 11.87], [2.13, 1.23, 13.64], [0.0, 2.46, 16.82], [0.0, 0.0, 18.6], [2.13, 1.23, 20.33], [0.0, 2.46, 22.06], [0.0, 0.0, 23.84], [2.13, 1.23, 27.02], [0.0, 2.46, 28.79], [0.12, 0.07, 30.49], [2.03, 1.19, 32.17], [-0.07, 2.4, 33.95], [4.27, 0.0, 6.63], [0.01, 4.92, 8.4], [-2.12, 6.15, 10.14], [0.0, 7.38, 11.87], [0.0, 4.92, 13.64], [-2.13, 6.15, 16.82], [-2.13, 3.69, 18.6], [0.0, 4.92, 20.33], [-2.13, 6.15, 22.06], [-2.13, 3.69, 23.84], [0.0, 4.92, 27.02], [-2.13, 6.15, 28.79], [6.27, 3.66, 30.67], [-0.01, 4.99, 32.23], [-2.17, 6.25, 34.03], [-2.12, 3.69, 6.63], [6.39, 1.24, 8.4], [4.26, 2.46, 10.14], [6.39, 3.69, 11.87], [6.39, 1.23, 13.64], [4.26, 2.46, 16.82], [4.26, 0.0, 18.6], [6.39, 1.23, 20.33], [4.26, 2.46, 22.06], [4.26, 0.0, 23.84], [6.39, 1.23, 27.02], [4.26, 2.46, 28.79], [-0.01, 7.26, 30.46], [6.3, 1.26, 32.25], [4.33, 2.48, 34.12], [0.01, 0.0, 6.63], [4.26, 4.92, 8.4], [2.13, 6.15, 10.14], [4.26, 7.38, 11.87], [4.26, 4.92, 13.64], [2.13, 6.15, 16.82], [2.13, 3.69, 18.6], [4.26, 4.92, 20.33], [2.13, 6.15, 22.06], [2.13, 3.69, 23.84], [4.26, 4.92, 27.02], [2.13, 6.15, 28.79], [2.11, 3.77, 30.54], [4.25, 4.88, 32.28], [2.08, 6.12, 34.37], [-3.03, 5.97, 47.19], [0.8, 0.81, 46.88], [3.88, 6.14, 46.71], [3.33, 5.18, 45.25], [-3.0, 6.03, 44.89], [4.32, 3.95, 44.57], [0.35, 0.03, 43.21], [3.4, 5.31, 42.88], [-2.91, 6.17, 42.54], [5.04, 5.19, 41.19], [0.43, 0.16, 40.84], [3.48, 5.45, 40.51], [2.07, 0.06, 39.14], [5.13, 5.35, 38.85], [0.51, 0.31, 38.45], [4.23, 6.71, 37.05], [2.18, 0.22, 36.8], [5.16, 5.41, 36.53], [7.19, 0.07, 47.19], [6.76, 2.28, 46.88], [5.58, 0.24, 46.71], [0.77, 6.65, 45.25], [7.23, 0.13, 44.89], [1.76, 5.42, 44.57], [6.32, 1.5, 43.21], [0.85, 6.79, 42.88], [7.31, 0.27, 42.54], [2.48, 6.67, 41.19], [6.39, 1.63, 40.84], [0.93, 6.92, 40.51], [-0.48, 1.54, 39.14], [2.57, 6.82, 38.81], [6.47, 1.78, 38.45], [5.91, 0.82, 37.05], [-0.36, 1.73, 36.78], [2.68, 7.01, 36.49], [4.64, 1.54, 47.19], [4.21, 3.76, 46.88], [3.03, 1.71, 46.71], [2.47, 0.75, 45.25], [4.67, 1.61, 44.89], [-0.79, 6.9, 44.57], [3.76, 2.98, 43.21], [2.55, 0.89, 42.88], [4.75, 1.75, 42.54], [4.19, 0.77, 41.19], [3.84, 3.12, 40.85], [2.63, 1.02, 40.52], [5.48, 3.01, 39.14], [4.28, 0.92, 38.84], [3.92, 3.25, 38.46], [3.33, 2.26, 37.1], [5.56, 3.19, 36.79], [4.31, 0.99, 36.52], [-0.48, 4.49, 47.19], [-0.9, 6.71, 46.88], [-2.08, 4.66, 46.71], [5.88, 3.7, 45.25], [-0.44, 4.56, 44.89], [6.87, 2.47, 44.57], [-1.35, 5.93, 43.21], [5.96, 3.84, 42.88], [-0.36, 4.7, 42.54], [-0.92, 3.72, 41.19], [-1.27, 6.07, 40.85], [6.03, 3.97, 40.52], [0.37, 5.96, 39.14], [-0.83, 3.88, 38.85], [-1.2, 6.2, 38.46], [-1.76, 5.2, 37.09], [0.45, 6.13, 36.81], [-0.8, 3.94, 36.56], [2.08, 3.02, 47.19], [1.65, 5.23, 46.88], [0.47, 3.19, 46.71], [-0.08, 2.23, 45.25], [2.12, 3.08, 44.89], [0.91, 0.99, 44.57], [1.2, 4.45, 43.21], [-0.0, 2.36, 42.88], [2.2, 3.22, 42.54], [1.63, 2.24, 41.19], [1.28, 4.59, 40.85], [0.07, 2.49, 40.52], [2.92, 4.49, 39.14], [1.72, 2.4, 38.85], [1.36, 4.73, 38.45], [0.8, 3.75, 37.06], [3.04, 4.63, 36.81], [1.77, 2.47, 36.56]], "largest_force_eV_per_A": 0.016}, "notes_on_the_results": {"warnings": ["Spin–orbit coupling may close or invert Bi₂Te₂S's gap, so its edges may be out by a few tenths of an eV.", "The Fermi level has reached r²SCAN's own conduction band, whose carriers hold it back, so the barriers are less sure. The edges are read just behind the relaxed atoms.", "The comparison with measurements had no search of the whole zone, and took every spin–orbit shift from r²SCAN, so it doesn't test how the edges of Bi₂Te₂S are found here."], "why_null": "Values of electron_barrier_eV, hole_barrier_eV and interface_dipole_eV that aren't known to be sound are left out."}, "run_times": ["structure search with the learned potential PET-MAD and D3 (150 atoms): 219 s on 16 vCPUs (AMD EPYC).", "r²SCAN+rVV10 potentials and edges of a bulk crystal in our DFT code (5 atoms): 14 s on 16 vCPUs (AMD EPYC).", "HSE06 band edges of a bulk crystal in our DFT code (5 atoms): 16 s on 16 vCPUs (AMD EPYC).", "r²SCAN+rVV10 relaxation of a slab in our DFT code, 3 runs (60 to 150 atoms): 31 to 211 s each on 16 vCPUs (AMD EPYC, Intel Xeon).", "r²SCAN+rVV10 single point of a slab in our DFT code, 3 runs (60 to 150 atoms): 65 to 227 s each on 16 vCPUs (AMD EPYC, Intel Xeon).", "HSE06 band edges of Bi₂Te₂S, at listed points and over the zone, in our DFT code (5 atoms): 21 s on 16 vCPUs (Intel Xeon).", "HSE06 band edges of Bi₂Te₂S over the zone, without and with spin–orbit coupling, each started from r²SCAN, in our DFT code (5 atoms): 418 s on 16 vCPUs (Intel Xeon)."]}